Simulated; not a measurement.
{"series": "Adsorption of H2O on NHx-ended silicon nitride", "what_changes": "its form and face", "about": "These values are gathered from the members' own records, and the series may have further members that aren't given here. A pair of members is compared in the methods that have both. The methods disagree on it if two put it in opposite orders, each by more than any stated margin, and it's otherwise too close to tell if one is within that margin. Signs are counted likewise. A percentage is null where the mean size is within the margin. Agreement between methods doesn't show that they're right.", "quantities": [{"quantity": "adsorption energy, in eV", "methods_and_checks": ["Plane-wave PAW DFT, with one adsorbate in a periodic slab's cell. A learned potential proposed the poses, r²SCAN+rVV10 relaxed the best, and the other functionals took its lowest structure, which they relaxed again on metals and left as it was elsewhere, so another form may be lower in them. Each value is for the lowest structure found in which the adsorbate stays whole, counted from the clean slab and the free adsorbate, and is negative for binding. A member that reacted in every start, or in effect in its lowest structure, is missing. Reactions weren't searched for and no barrier was calculated, so a member with no remark on a lower product may be only metastable too. Members can also differ in their cell, as each one's coverage shows, and unlike surfaces in their slab's thickness and in how fully they're ended."], "members": [{"member": "β-Si₃N₄(0001) with 6.0 NH₂ and 6.0 NH per nm²", "note": "0.7 per nm²; hydrogen-bonded; its class is unchecked against measurements", "r²SCAN+rVV10": -0.57, "rev-vdW-DF2": -0.47, "RPBE-D3": -0.55, "HSE06-D3": -0.51, "ωB97M-V": -0.5}, {"member": "β-Si₃N₄(10-10) with 4.5 NH₂ and 4.5 NH per nm²", "note": "0.8 per nm²; hydrogen-bonded; its class is unchecked against measurements", "r²SCAN+rVV10": -0.6, "rev-vdW-DF2": -0.57, "RPBE-D3": -0.55, "HSE06-D3": -0.59, "ωB97M-V": -0.54}, {"member": "amorphous Si₃N₄ with 4.3 NH₂ and 4.3 NH per nm²", "note": "0.9 per nm²; hydrogen-bonded; counted from a metastable form of the clean slab; its class is unchecked against measurements", "r²SCAN+rVV10": -0.75, "rev-vdW-DF2": -0.71, "RPBE-D3": -0.7, "HSE06-D3": -0.76, "ωB97M-V": -0.7}], "agreement": {"margin": 0.05, "all methods": {"on_each_member's_sign": {"agree": 3, "disagree": 0}, "on_each_pair's_order": {"agree": 2, "disagree": 0, "too_close_to_tell": 1}}, "rev-vdW-DF2 against r²SCAN+rVV10": {"on_each_member's_sign": {"agree": 3, "disagree": 0}, "on_each_pair's_order": {"agree": 2, "disagree": 0, "too_close_to_tell": 1}, "mean_difference": 0.0567, "mean_absolute_difference_as_percent_of_the_mean_size": 8.9, "mean_absolute_difference_in_changes_between_members_as_percent_of_their_mean_size": 38.9}, "RPBE-D3 against r²SCAN+rVV10": {"on_each_member's_sign": {"agree": 3, "disagree": 0}, "on_each_pair's_order": {"agree": 2, "disagree": 0, "too_close_to_tell": 1}, "mean_difference": 0.04, "mean_absolute_difference_as_percent_of_the_mean_size": 6.2, "mean_absolute_difference_in_changes_between_members_as_percent_of_their_mean_size": 16.7}, "HSE06-D3 against r²SCAN+rVV10": {"on_each_member's_sign": {"agree": 3, "disagree": 0}, "on_each_pair's_order": {"agree": 2, "disagree": 0, "too_close_to_tell": 1}, "mean_difference": 0.02, "mean_absolute_difference_as_percent_of_the_mean_size": 4.2, "mean_absolute_difference_in_changes_between_members_as_percent_of_their_mean_size": 38.9}, "ωB97M-V against r²SCAN+rVV10": {"on_each_member's_sign": {"agree": 3, "disagree": 0}, "on_each_pair's_order": {"agree": 2, "disagree": 0, "too_close_to_tell": 1}, "mean_difference": 0.06, "mean_absolute_difference_as_percent_of_the_mean_size": 9.4, "mean_absolute_difference_in_changes_between_members_as_percent_of_their_mean_size": 11.1}}}]}